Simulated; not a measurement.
{"reaction": "WOCl4 + AlI3 → WOCl3I + AlClI2", "what": "Exchange of ligands in the gas: Cl on W changes places with I on the Al of AlI3.", "about": "One reaction of two uncharged molecules in the gas. The first is a precursor for atomic layer or chemical vapour deposition, a fragment of one or the product of its earlier exchanges, and the other a co-reactant, etchant, by-product or radical that it may meet. Such reactions run where doses overlap, and are only analogues of those on a surface. The reaction was listed by rule, so the same pair may react faster in another way, and its molecules may never have been made. Each is taken as a monomer, though some, such as BH3 and many of Al's, dimerise. Formulas show which atoms are joined, and no multiple bonds.", "method": {"program": "PySCF 2.15.1, in Gaussian basis sets with density fitting. Elements beyond Kr have scalar-relativistic core potentials, and lighter ones no relativity.", "search": "The learned potential OrbMol-v2 searched each molecule's shapes, conformers and spins. It sought the path from random guesses with the bonds half made, and by drawing the free molecules together, and followed each saddle down on both sides. Isomers of one complex are taken to interconvert freely.", "structures": "The lowest few forms of each molecule and the lowest path's saddles were relaxed in ωB97X-D3(BJ), in def2-TZVP with def2-SVP on C and H. So were that path's intermediates, and the reactants' complex and the deepest one where the potential binds them by over 34 kJ/mol, in one whole spin. That functional also gave the harmonic vibrations (by finite differences), the dipoles, the Mayer bond orders and the Hirshfeld charges, whose free atoms are spherical, spin-restricted Hartree–Fock ones.", "energies": "Single points on those structures in def2-TZVPD, with no counterpoise correction. ωB97M-V is the main method, and each molecule has the spin that is lowest in it. Open shells are unrestricted, and so is a singlet saddle, pair's complex or molecule with a partly filled d shell, where ωB97X-D3(BJ) finds that lower. Those states were tested for stability only in that functional, from which the others start. The d⁰ molecules of Cr, Ru and Os were tested too, unless a doubt says otherwise, but are taken as open shells only where all four functionals prefer that by 8 kJ/mol or more, since exact exchange favours it. Other singlet molecules are restricted and untested. r²SCAN has no exact exchange, and usually puts barriers too low. Spin–orbit coupling is left out, but for the levels of free O, OH and halogen atoms, which are from separate first-order PBE0 runs in our DFT code.", "CCSD(T)": "On restricted Hartree–Fock orbitals with a frozen core, in def2-TZVPP, plus MP2's change on going to def2-QZVPP. It isn't extrapolated to a complete basis. Transition metals' outer s and p shells, and the d shells of Ga to Br and In to I, are correlated in these valence bases with no counterpoise correction, which overbinds their saddles and complexes (by up to 26 kJ/mol, or 39%, in a few tests in MP2).", "thermal_terms": "Ideal gases at 1 bar, of rigid rotors with unscaled harmonic vibrations, each in one conformer. The entropy of modes under about 100 cm⁻¹ is damped by Grimme's formula. All the methods share these terms."}, "known_errors": ["Against measurements on small molecules, ωB97M-V missed three of our five marks. Its reaction enthalpies are off by 7 kJ/mol on average (8%) in 27 cases with no transition metal, which passed, and by 20 (24%) in 14 with one, which missed. Its 16 rates of abstraction are off threefold on average, which passed. Its 12 other rates are off twentyfold, and their changes between like cases by 106%, which missed. The worst are its only two of transition metals: Ti(NMe2)4 with NH3 is ten million times too slow, for no known reason, and Fe(CO)4 with H2, which changes spin, 20,000 times too fast. Its 20 activation energies are off by 7 kJ/mol (42%), which missed. In that order CCSD(T), which lacks that Ti case, is off by 6%, 16%, elevenfold, eightfold and 21%. Four more cases have no calculated rate. Nearly all the rates are of silanes and germanes, and none is of Mo, W, Ru, Rh or Ir, nor of an exchange between centres, a silylation, an addition to an oxo or a transfer of O.", "In 47 random cases with a rate, most of them small, a separate search from other random starts gave one over ten times higher in 1 (2%), by 300,000 times, and over ten times lower in 2.", "DFT refines only the potential's lowest saddle for a stage, unless that fails. "], "molecules": {"WOCl4": {"spin": "singlet", "reacting_bonds": ["W–Cl 2.28 Å, order 1.10"], "charges_e": ["W +0.69"], "dipole_D": 0.46, "symmetry_number": 4}, "AlI3": {"spin": "singlet", "reacting_bonds": ["Al–I 2.43 Å, order 1.29"], "charges_e": ["Al +0.35"], "dipole_D": 0.01, "symmetry_number": 6}, "WOCl3I": {"spin": "singlet", "reacting_bonds": ["W–I 2.62 Å, order 1.12"], "charges_e": ["W +0.63"], "dipole_D": 0.72, "symmetry_number": 1}, "AlClI2": {"spin": "singlet", "reacting_bonds": ["Al–Cl 2.07 Å, order 1.26"], "charges_e": ["Al +0.41"], "dipole_D": 0.55, "symmetry_number": 2}}, "reaction_enthalpy_at_298_K_kJ_mol": {"ωB97M-V": 0.1, "PW6B95-D3(BJ)": -2.4, "PBE0-D3(BJ)": -0.1, "r²SCAN-D4": -0.3, "CCSD(T)": -4.8, "range": "4.9 kJ/mol, of values near zero", "signs": "too near zero to tell"}, "of_which_zero_point_kJ_mol": -0.3, "reaction_entropy_at_298_K_J_mol_K": 23.3, "ωB97M-V_reaction_free_energy_at_1_bar_kJ_mol": {"100 °C": -8.7, "200 °C": -11.1, "300 °C": -13.6, "400 °C": -16.1}, "paths": [{"whole_spin": "singlet", "tries": 192, "path": "The lowest found, which DFT didn't confirm whole, so it has no rate. A lower one may exist.", "stages": [{"no_saddle_in_DFT": "The potential has one between the reactants' complex and the products' complex. DFT converged no saddle from it.", "electronic_energy_of_the_potentials_saddle_over_the_free_reactants_kJ_mol": {"ωB97M-V": -19.9, "PW6B95-D3(BJ)": -22.0, "PBE0-D3(BJ)": -19.1, "r²SCAN-D4": -12.1, "range": "9.9 kJ/mol, 54% of their mean size", "signs": "agree"}}], "lowest_complexes_found": [{"what": "the products' complex", "enthalpy_over_the_free_reactants_at_298_K_kJ_mol": {"ωB97M-V": -82.5, "PW6B95-D3(BJ)": -91.5, "PBE0-D3(BJ)": -84.4, "r²SCAN-D4": -75.4, "range": "16.1 kJ/mol, 19% of their mean size", "signs": "agree"}, "entropy_at_298_K_J_mol_K": -175.4, "parting": ["W–Cl 2.71 Å, order 0.40", "Al–I 5.41 Å, order 0.00"], "forming": ["W–I 2.57 Å, order 1.29", "Al–Cl 2.19 Å, order 0.83"], "other_bonds_between_the_two": ["Cl–Al 2.27 Å, order 0.67"], "charge_on_the_first_reactants_atoms_e": 0.03}]}], "run_times": ["search over shapes, conformers and spins, with the learned potential OrbMol-v2, 4 runs (4 to 6 atoms): 13 to 25 s each on 4 vCPUs (AMD EPYC).", "ωB97X-D3(BJ) relaxations and vibrations, and single points in four functionals, in PySCF, 4 runs (4 to 6 atoms): 91 to 356 s each on 8 vCPUs (AMD EPYC).", "search for a reaction's path, with the learned potential OrbMol-v2, 2 runs (10 atoms): 164 to 345 s each on 16 vCPUs (AMD EPYC).", "ωB97X-D3(BJ) saddle search and vibrations, and single points in four functionals, in PySCF (10 atoms): 6,791 s on 16 vCPUs (Intel Xeon).", "ωB97X-D3(BJ) relaxation of a complex, its vibrations, and single points in four functionals, in PySCF, 2 runs (10 atoms): 2,324 to 2,631 s each on 16 vCPUs (AMD EPYC, Intel Xeon).", "CCSD(T) in a triple-zeta basis, and MP2 in that and a quadruple-zeta one, in PySCF, 3 runs (4 to 6 atoms): 207 to 892 s each on 8 vCPUs (AMD EPYC).", "CCSD(T) in a triple-zeta basis, and MP2 in that and a quadruple-zeta one, in PySCF (6 atoms): 824 s on 16 vCPUs (AMD EPYC)."]}